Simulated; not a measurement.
{"formula": "KPt3AlO8", "space_group": "Cm", "property": "Bader charges", "method": {"name": "r²SCAN, with Bader's analysis of the density", "program": "our DFT code", "known_error": "In our tests on over 100 crystals, our DFT code's and VASP's mean charges of an element differed by 0.01 e in the median, and by about 0.3 e at most, in perchlorates, where our DFT code's match a calculation with all the electrons."}, "notes": ["Sites are numbered by element in the order of the structure's list, and are given only where an element's atoms differ by 0.05 e or more.", "A Bader charge is not an oxidation state: in a salt it's usually smaller, and in an alloy it also counts how the atoms share the space.", "Our own script averages the atoms' charges, and gives any maximum of the density on a bond between two like atoms of a non-metal or metalloid to those atoms.", "The values leave out spin–orbit coupling.", "The remaining notes are on the crystal's structure and ground state.", "In our tests on compounds of Rh, Ir, Pd, Pt or Au with oxygen or a halogen, the gap in r²SCAN was typically 30 to 50% narrower than HSE06's, which may itself be too wide."], "caution": "The crystal's structure or ground state is in some doubt; see the notes after the results.", "structure": {"cell": {"a": 14.327, "b": 3.071, "c": 9.577, "beta": 133.84}, "sites": [["K", "2a", 0, 0, 0], ["Pt", "2a", 0.1302, 0, 0.8], ["Pt", "2a", 0.6599, 0, 0.4978], ["Pt", "2a", 0.8476, 0, 0.1728], ["Al", "2a", 0.3324, 0, 0.482], ["O", "2a", 0.0383, 0, 0.3371], ["O", "2a", 0.2871, 0, 0.635], ["O", "2a", 0.3451, 0, 0.3019], ["O", "2a", 0.332, 0, 0.0163], ["O", "2a", 0.6505, 0, 0.9602], ["O", "2a", 0.6095, 0, 0.6492], ["O", "2a", 0.709, 0, 0.3484], ["O", "2a", 0.94, 0, 0.621]], "relaxed_in": "r²SCAN", "starting_structure": "a guess, made by putting other elements into another crystal's structure, and relaxing or resizing it with learned potentials"}, "values": {"mean_charges_e": {"K": 0.88, "Pt": 1.63, "Al": 2.58, "O": -1.04}, "charges_of_unlike_sites_e": {"O1": -0.89, "O2": -1.07, "O3": -1.09, "O4": -0.91, "O5": -0.89, "O6": -0.88, "O7": -1.29, "O8": -1.32}, "mean_basin_volumes_Å3": {"K": 18.1, "Pt": 12.5, "Al": 3.4, "O": 11.6}}, "ground_state": {"method": "r²SCAN", "program": "our DFT code", "energy_above_hull_meV_per_atom": 0, "magnetic_order": "none"}, "notes_on_the_results": {"notes": ["The remaining notes are on the crystal's structure and ground state.", "The crystal's relaxation moved far from the starting structure."]}, "run_times": {"this_property": ["Our DFT code, r²SCAN single point with Bader charges (13 atoms, 288 k-points): 47 s on 4 vCPUs (Intel Xeon)."]}}